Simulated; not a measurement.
{"material": "amorphous Si₈₀Al₂₀ oxynitride with 32% N", "family": "silicate, aluminate and oxynitride glasses", "design": {"Al": 20, "Mg": 0, "Sr": 0, "La": 0, "Y": 0, "Sc": 0, "Ta": 0, "Ti": 0, "nitrogen": 32}, "nominal_atomic_percent": {"Si": 30.33, "Al": 7.58, "O": 42.22, "N": 19.87}, "method": "One small cell of this glass, which a learned potential quenched from the melt. r²SCAN in the DFT code relaxed the atoms without spin, in a cell whose volume the potential had set, and HSE06 was run on the result. A gap lies between a cell's highest filled and lowest empty levels at Γ, so tail and defect states count. The formation energy is from the elements' crystals and O₂ and N₂ molecules, with no correction. The quench is many orders of magnitude faster than any real melt's, and the glass has no hydrogen or pores, so a deposited film may be denser or lighter. This composition may crystallise, unmix or lose nitrogen when it is really melted.", "check_against_measurements": "None of these values has been checked against measurements.", "atoms_in_the_cell": {"Al": 6, "N": 16, "O": 35, "Si": 25}, "shows_crystalline_order": false, "formation_energy_ev_per_atom": -2.302, "r2scan_gap_ev": 4.181, "hse06_gap_ev": 5.168, "relaxation": {"converged": true, "steps": 4, "energy_change_ev": -0.066, "largest_force_left_ev_per_angstrom": 0.052}, "structure_from_the_learned_potential": {"cubic_cell_side_angstrom": 10.151, "positions_angstrom": {"Al": [[9.248, 2.812, 0.985], [0.691, 6.226, 7.827], [5.922, 3.475, 3.937], [2.233, 9.556, 4.537], [3.609, 3.069, 1.513], [7.632, 2.853, 7.837]], "N": [[0.776, 5.693, 2.679], [7.688, 8.433, 7.741], [8.818, 5.317, 4.468], [0.339, 7.624, 9.058], [9.132, 2.562, 9.262], [6.8, 6.706, 5.801], [2.342, 6.719, 7.014], [7.244, 1.09, 8.195], [1.828, 10.13, 9.311], [8.974, 3.336, 6.707], [0.99, 4.403, 8.338], [3.801, 1.191, 1.201], [2.024, 7.738, 4.22], [0.133, 3.086, 4.123], [0.582, 0.216, 4.388], [5.647, 9.396, 6.682]], "O": [[1.065, 1.827, 7.516], [9.38, 6.304, 6.9], [7.549, 9.041, 1.582], [5.257, 4.236, 5.503], [3.591, 0.148, 3.806], [2.352, 3.498, 2.605], [7.967, 7.218, 9.969], [3.422, 6.445, 2.32], [7.774, 1.418, 0.882], [2.124, 5.019, 4.855], [4.939, 1.763, 6.261], [5.696, 5.298, 3.441], [3.433, 3.537, 7.328], [8.784, 4.246, 1.813], [8.546, 0.844, 3.252], [3.402, 5.345, 9.129], [4.751, 2.523, 3.134], [0.241, 1.779, 1.807], [4.22, 0.819, 8.585], [8.255, 0.213, 5.84], [5.064, 6.97, 7.898], [9.116, 8.078, 4.978], [0.342, 9.486, 6.877], [7.475, 3.049, 4.459], [1.568, 8.126, 1.389], [2.812, 2.787, 9.78], [6.109, 3.655, 7.854], [4.224, 6.664, 5.171], [6.001, 0.395, 2.772], [4.717, 4.406, 1.226], [3.07, 7.848, 9.393], [8.352, 6.79, 2.376], [9.08, 9.758, 9.568], [5.88, 6.907, 1.414], [2.829, 10.133, 6.553]], "Si": [[9.632, 9.559, 5.44], [1.37, 4.272, 3.581], [8.318, 1.011, 9.471], [9.221, 5.504, 2.777], [3.489, 6.751, 8.285], [1.465, 0.255, 7.612], [8.578, 6.627, 5.552], [3.15, 1.055, 9.816], [4.43, 0.39, 7.018], [8.893, 3.661, 5.019], [5.567, 5.85, 5.043], [6.218, 7.773, 7.087], [4.852, 5.796, 1.985], [4.473, 0.917, 2.73], [0.039, 3.075, 7.891], [1.899, 7.048, 2.616], [7.404, 7.473, 1.292], [2.586, 6.54, 5.336], [7.268, 9.984, 7.083], [7.475, 0.363, 2.179], [4.928, 3.283, 6.852], [2.608, 4.024, 8.649], [8.867, 8.191, 9.004], [1.618, 8.419, 9.893], [10.096, 1.477, 3.391]]}}, "structure_relaxed_by_dft": {"cubic_cell_side_angstrom": 10.151, "positions_angstrom": {"Al": [[9.259, 2.819, 0.991], [0.671, 6.223, 7.835], [5.913, 3.474, 3.942], [2.232, 9.557, 4.51], [3.619, 3.083, 1.517], [7.628, 2.857, 7.836]], "N": [[0.779, 5.689, 2.669], [7.691, 8.436, 7.75], [8.83, 5.319, 4.48], [0.345, 7.619, 9.069], [9.14, 2.563, 9.266], [6.795, 6.708, 5.817], [2.328, 6.712, 7.03], [7.257, 1.089, 8.193], [1.845, 10.122, 9.303], [8.975, 3.316, 6.702], [0.992, 4.394, 8.311], [3.799, 1.203, 1.19], [2.017, 7.735, 4.224], [0.12, 3.099, 4.098], [0.582, 0.219, 4.368], [5.653, 9.403, 6.684]], "O": [[1.056, 1.803, 7.506], [9.355, 6.279, 6.92], [7.564, 9.038, 1.59], [5.245, 4.233, 5.501], [3.584, 0.146, 3.767], [2.365, 3.508, 2.608], [7.973, 7.216, 9.979], [3.419, 6.455, 2.307], [7.786, 1.413, 0.882], [2.111, 5.025, 4.859], [4.944, 1.765, 6.241], [5.685, 5.302, 3.456], [3.43, 3.537, 7.322], [8.768, 4.245, 1.816], [8.544, 0.876, 3.254], [3.383, 5.343, 9.136], [4.745, 2.524, 3.122], [0.257, 1.77, 1.79], [4.209, 0.859, 8.561], [8.281, 0.209, 5.859], [5.055, 6.983, 7.901], [9.13, 8.066, 5.007], [0.381, 9.457, 6.853], [7.467, 3.05, 4.466], [1.569, 8.149, 1.403], [2.794, 2.799, 9.781], [6.102, 3.652, 7.851], [4.212, 6.664, 5.199], [6.003, 0.394, 2.762], [4.736, 4.412, 1.228], [3.073, 7.835, 9.424], [8.358, 6.786, 2.388], [9.063, 9.743, 9.594], [5.881, 6.912, 1.412], [2.84, 10.123, 6.539]], "Si": [[9.643, 9.556, 5.434], [1.375, 4.277, 3.578], [8.323, 1.01, 9.473], [9.224, 5.491, 2.778], [3.484, 6.75, 8.296], [1.475, 0.238, 7.604], [8.574, 6.622, 5.567], [3.147, 1.076, 9.804], [4.428, 0.395, 7.003], [8.893, 3.665, 5.018], [5.55, 5.855, 5.055], [6.217, 7.779, 7.097], [4.85, 5.805, 1.982], [4.48, 0.921, 2.709], [0.041, 3.061, 7.879], [1.888, 7.051, 2.615], [7.409, 7.463, 1.305], [2.566, 6.54, 5.352], [7.274, 9.985, 7.084], [7.485, 0.363, 2.182], [4.925, 3.279, 6.853], [2.602, 4.021, 8.637], [8.872, 8.188, 9.016], [1.619, 8.424, 9.902], [10.103, 1.484, 3.368]]}}, "run_times": ["a learned potential's quench at 7 K/ps in LAMMPS, 4 melts to a run, 4 runs (398 to 401 atoms): 4,118 to 4,411 s each on 4 vCPUs (AMD EPYC).", "a learned potential's quench of 6 small cells in LAMMPS (79 atoms): 279 s on 4 vCPUs (AMD EPYC).", "r²SCAN relaxation, 6 runs (79 to 82 atoms): 23 to 38 s each on 16 vCPUs (Intel Xeon).", "r²SCAN single point, 6 runs (79 to 82 atoms): 7 to 19 s each on 16 vCPUs (Intel Xeon).", "HSE06 single point, 6 runs (79 to 82 atoms): 22 to 37 s each on 16 vCPUs (Intel Xeon)."]}